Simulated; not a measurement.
{"material": "P-3m1 Cs₂PtC₂(10-10) on Pnma SrCO₃(100)", "family": "junctions of semiconductors and insulators", "design": {"substrate": "SrCO3", "film": "Cs2PtC2", "fit": 1}, "method": "One abrupt interface between two stoichiometric slabs in vacuum, at 0 K, with the film strained to the substrate. Indices are on the axes of each space group's standard setting. Each crystal was relaxed beforehand in r²SCAN+rVV10 in VASP. The learned potential PET-MAD ranked its faces and endings, and with D3 chose the arrangement, and but for magnetic metals and some other magnets set the film's thinning and inner displacements and each slab's far face, which DFT holds as they are. r²SCAN+rVV10 in our DFT code (PAW, 480 eV, dipole correction) relaxed up to 6 Å on each side of the interface, and the same atoms of each slab alone, for up to three pairs of endings. The values are those of the pair with the highest work of separation less the cost of its two cuts, which is the potential's less what the bare slabs gain in DFT. Band edges are those of the unstrained bulk crystals in HSE06, plus any spin–orbit shift from r²SCAN in VASP, lined up by the atoms' potentials in each slab's middle, and followed to the interface along any field there.", "check_against_measurements": {"summary": "The valence offsets were compared with published measurements on 103 pairs, whatever face was measured, and the conduction offsets on 40, many of them derived from measured gaps. They were 0.91 and 0.93 eV off (root mean square). Half of the valence offsets were within 0.38 eV, but 19 missed by over 1 eV, and the worst by 3.9 eV. Sorted afterwards, those with a face that is said to be made neutral by a partly filled plane, or with a warning of a field, did no better than predicting no change, and those with a gap of over 6 eV were about 1.2 eV off. The work and the dipole are unchecked. About a fifth of the library was added after this comparison: most of its magnets, ordered alloys and semimetals, every crystal of over 24 atoms, and those with Pr, Nd or a noble gas.", "properties": {"valence offset": {"bar": "missed, with a mean error in a change of 0.92 eV, against a bar of 0.35 and 1.76 for predicting no change", "least_change_taken_as_resolved": "0.95 eV"}, "conduction offset": {"bar": "missed, with a mean error in a change of 0.70 eV, against a bar of 0.35 and 1.42 for predicting no change", "least_change_taken_as_resolved": "0.95 eV"}}}, "warnings": ["Nothing tests how far the two crystals would react in time, or whether this interface could be grown. Other faces, endings or oxygen contents can give very different values."], "substrate": {"formula": "SrCO3", "space_group": "Pnma", "lattice_lengths_A": [5.914, 5.107, 8.407], "face": "(100)", "cells_in_the_ending": 1, "outer_planes_before_relaxing": "CO₃, Sr₂ at 1.0 Å, CO₃ at 1.9 Å, CO₃ at 3.0 Å", "on_the_relaxed_bare_face": "each element's outermost atom lies at a depth of 0.0 Å for C, 0.0 Å for O and 0.8 Å for Sr", "hse06_gap_eV": 6.4, "r2scan_rvv10_gap_without_spin_orbit_coupling_eV": 5.05, "spin_orbit_coupling_included": true, "bare_ionisation_energy_eV": 7.28, "bare_electron_affinity_eV": 0.88}, "film": {"formula": "Cs2PtC2", "space_group": "P-3m1", "lattice_lengths_A": [5.638, 5.638, 5.199], "face": "(10-10)", "cells_in_the_ending": 1, "outer_planes_before_relaxing": "Cs, PtC₂ at 1.6 Å", "on_the_relaxed_bare_face": "each element's outermost atom lies at a depth of 0.0 Å for Cs, 1.5 Å for Pt and 1.5 Å for C", "note": "The lattice lengths are the unstrained crystal's, and the bare levels the strained film's.", "hse06_gap_eV": 1.51, "r2scan_rvv10_gap_without_spin_orbit_coupling_eV": 1.31, "spin_orbit_coupling_included": true, "bare_ionisation_energy_eV": 1.75, "bare_electron_affinity_eV": 0.24}, "fit": "3 cells of Cs₂PtC₂(10-10) on 2 of SrCO₃(100), with [0001] along [010], in 85.9 Å² and 215 atoms; the film is strained by −0.6% and −1.8% in the plane and +1.2% along its normal", "values": {"valence_offset_eV": 5.24, "conduction_offset_eV": 0.35, "work_of_separation_J_per_m2": 0.21, "shortest_distance_across_A": 3.05, "interface_dipole_eV": -0.29, "alignment": "staggered (type II), with the lower conduction edge in SrCO₃ and the higher valence edge in Cs₂PtC₂"}, "standard_errors": {}, "definitions": {"valence_offset_eV": "The film's valence edge less the substrate's.", "conduction_offset_eV": "The film's conduction edge less the substrate's.", "work_of_separation_J_per_m2": "The energy to part the interface into two relaxed slabs, with the film still strained.", "shortest_distance_across_A": "The shortest distance between an atom of the substrate and one of the film.", "interface_dipole_eV": "How far joining raises the film's levels against the substrate's, from where a common vacuum level puts them."}, "search": ["the learned potential PET-MAD, with D3's dispersion, relaxed 32 placings, and has a work of separation of 0.50 J/m² for this one", "SrCO₃ ends, before relaxing and in one cell of its face, in CO₃, Sr₂ at 1.0 Å, CO₃ at 1.9 Å, CO₃ at 3.0 Å", "Cs₂PtC₂ ends, before relaxing and in one cell of its face, in Cs, PtC₂ at 1.6 Å"], "other_endings": [], "bonding": "shortest distance across 3.05 Å (Cs–O, the film's atom first); contacts within 1.17 times their covalent radii and 0.7 Å of both atoms' shortest: Cs–O 5.8 per nm² at 3.05–3.44 Å, Cs–C 1.2 per nm² at 3.53 Å, Cs–Sr 1.2 per nm² at 3.90 Å", "structure": {"cell_A": [[5.107, 0.0, 0.0], [0.0, 16.813, 0.0], [0.0, 0.0, 60.48]], "symbols": "C O O O Sr Sr O O O C C O O O Sr Sr O O O C C O O O Sr Sr O O O C C O O O Sr Sr O O O C C O O O Sr Sr O O O C C O O O Sr Sr O O O C C O O O Sr Sr O O O C C O O O Sr Sr O O O C C O O O Sr Sr O O O C C O O O Sr Sr O O O C C O O O Sr Sr O O O C C O O O Sr Sr O O O C C O O O Sr Sr O O O C C O O O Sr Sr O O O C Cs Pt C C Cs Cs Pt C C Cs Cs Pt C C Cs Cs Pt C C Cs Cs Pt C C Cs Cs Pt C C Cs Cs Pt C C Cs Cs Pt C C Cs Cs Pt C C Cs Cs Pt C C Cs Cs Pt C C Cs Cs Pt C C Cs Cs Pt C C Cs Cs Pt C C Cs Cs Pt C C Cs", "substrate_atoms": 140, "positions_from_the_learned_potential_A": [[1.28, 2.13, 7.59], [0.17, 2.79, 7.62], [2.39, 2.79, 7.65], [1.28, 0.85, 7.58], [1.28, 4.83, 8.6], [3.83, 0.88, 8.43], [3.83, 5.0, 9.38], [4.94, 6.92, 9.3], [2.72, 6.92, 9.29], [3.83, 6.29, 9.35], [1.28, 2.18, 10.52], [0.16, 1.54, 10.5], [2.39, 1.54, 10.51], [1.28, 3.46, 10.62], [1.28, 7.73, 11.34], [3.83, 3.51, 11.49], [3.83, 7.68, 12.28], [4.94, 5.75, 12.36], [2.72, 5.75, 12.35], [3.83, 6.4, 12.35], [1.28, 2.03, 13.43], [0.16, 2.68, 13.43], [2.4, 2.68, 13.43], [1.28, 0.74, 13.49], [1.28, 4.91, 14.35], [3.83, 0.7, 14.43], [3.83, 4.94, 15.28], [4.95, 6.88, 15.34], [2.71, 6.88, 15.34], [3.83, 6.23, 15.34], [1.28, 2.18, 16.39], [0.16, 1.53, 16.39], [2.4, 1.53, 16.39], [1.28, 3.46, 16.45], [1.28, 7.7, 17.3], [3.83, 3.5, 17.38], [3.83, 7.67, 18.23], [4.95, 5.73, 18.3], [2.71, 5.73, 18.3], [3.83, 6.38, 18.3], [1.28, 2.03, 19.35], [0.16, 2.68, 19.35], [2.4, 2.68, 19.35], [1.28, 0.74, 19.41], [1.28, 4.91, 20.26], [3.83, 0.7, 20.34], [3.83, 4.94, 21.19], [4.95, 6.88, 21.25], [2.71, 6.88, 21.25], [3.83, 6.23, 21.25], [1.28, 2.21, 22.4], [0.16, 1.57, 22.39], [2.4, 1.57, 22.4], [1.28, 3.5, 22.49], [1.27, 7.71, 23.12], [3.83, 3.53, 23.31], [3.82, 7.66, 24.05], [4.93, 5.75, 24.25], [2.7, 5.75, 24.26], [3.82, 6.39, 24.21], [1.28, 2.14, 25.45], [0.16, 2.77, 25.48], [2.39, 2.78, 25.58], [1.29, 0.85, 25.34], [1.24, 5.16, 26.22], [3.86, 0.62, 25.99], [3.8, 5.16, 27.33], [4.92, 7.1, 27.2], [2.7, 7.11, 27.2], [3.81, 6.44, 27.27], [1.28, 10.54, 7.59], [0.17, 11.19, 7.62], [2.39, 11.2, 7.65], [1.28, 9.25, 7.58], [1.28, 13.23, 8.6], [3.83, 9.29, 8.43], [3.83, 13.41, 9.38], [4.94, 15.33, 9.3], [2.72, 15.33, 9.29], [3.83, 14.69, 9.35], [1.28, 10.58, 10.52], [0.16, 9.95, 10.5], [2.39, 9.94, 10.51], [1.28, 11.87, 10.62], [1.28, 16.13, 11.34], [3.83, 11.92, 11.49], [3.83, 16.08, 12.28], [4.94, 14.15, 12.36], [2.72, 14.16, 12.35], [3.83, 14.8, 12.35], [1.28, 10.43, 13.43], [0.16, 11.08, 13.43], [2.4, 11.08, 13.43], [1.28, 9.15, 13.49], [1.28, 13.31, 14.35], [3.83, 9.11, 14.43], [3.83, 13.35, 15.28], [4.95, 15.29, 15.34], [2.71, 15.29, 15.34], [3.83, 14.64, 15.34], [1.28, 10.58, 16.39], [0.16, 9.93, 16.39], [2.4, 9.93, 16.39], [1.28, 11.87, 16.45], [1.28, 16.11, 17.3], [3.83, 11.91, 17.38], [3.83, 16.08, 18.23], [4.95, 14.14, 18.3], [2.71, 14.14, 18.3], [3.83, 14.79, 18.3], [1.28, 10.43, 19.35], [0.16, 11.08, 19.35], [2.4, 11.08, 19.35], [1.28, 9.15, 19.41], [1.28, 13.31, 20.26], [3.83, 9.11, 20.34], [3.83, 13.35, 21.19], [4.95, 15.29, 21.25], [2.71, 15.29, 21.25], [3.83, 14.64, 21.25], [1.28, 10.59, 22.37], [0.16, 9.94, 22.38], [2.39, 9.94, 22.39], [1.28, 11.87, 22.43], [1.28, 16.14, 23.13], [3.83, 11.93, 23.25], [3.84, 16.06, 24.03], [4.95, 14.14, 24.18], [2.72, 14.14, 24.17], [3.84, 14.78, 24.15], [1.27, 10.5, 25.36], [0.16, 11.14, 25.38], [2.39, 11.14, 25.39], [1.27, 9.21, 25.36], [1.29, 13.45, 26.1], [3.83, 9.09, 25.95], [3.85, 13.45, 27.21], [4.97, 15.39, 27.09], [2.74, 15.39, 27.05], [3.85, 14.73, 27.14], [3.6, 3.34, 52.9], [0.42, 6.13, 51.31], [3.6, 6.14, 51.26], [2.34, 6.13, 51.29], [1.55, 3.33, 49.59], [3.82, 0.52, 48.02], [0.15, 3.33, 46.37], [3.33, 3.32, 46.37], [2.07, 3.32, 46.37], [1.58, 6.13, 44.71], [3.82, 3.32, 43.08], [0.15, 6.13, 41.43], [3.33, 6.13, 41.42], [2.07, 6.13, 41.43], [1.58, 3.32, 39.77], [3.82, 0.52, 38.14], [0.15, 3.33, 36.49], [3.33, 3.32, 36.48], [2.07, 3.32, 36.49], [1.68, 6.13, 34.82], [4.01, 3.33, 33.22], [0.28, 6.04, 31.6], [3.46, 6.08, 31.57], [2.2, 6.07, 31.6], [2.41, 3.5, 29.7], [3.6, 14.55, 52.9], [0.42, 0.53, 51.31], [3.6, 0.53, 51.26], [2.34, 0.53, 51.29], [1.55, 14.54, 49.59], [3.82, 11.73, 48.02], [0.15, 14.53, 46.37], [3.33, 14.53, 46.37], [2.07, 14.53, 46.37], [1.58, 0.52, 44.71], [3.82, 14.53, 43.08], [0.15, 0.52, 41.43], [3.33, 0.52, 41.42], [2.07, 0.52, 41.43], [1.58, 14.53, 39.77], [3.82, 11.73, 38.14], [0.15, 14.53, 36.49], [3.33, 14.53, 36.48], [2.07, 14.53, 36.49], [1.68, 0.53, 34.79], [3.9, 14.54, 33.01], [0.28, 0.66, 31.53], [3.46, 0.63, 31.51], [2.2, 0.65, 31.54], [1.38, 14.7, 29.68], [3.6, 8.94, 52.9], [0.42, 11.74, 51.31], [3.6, 11.74, 51.26], [2.34, 11.74, 51.29], [1.55, 8.93, 49.59], [3.82, 6.13, 48.02], [0.15, 8.93, 46.37], [3.33, 8.93, 46.37], [2.07, 8.93, 46.37], [1.58, 11.73, 44.71], [3.82, 8.93, 43.08], [0.15, 11.73, 41.43], [3.33, 11.73, 41.42], [2.07, 11.73, 41.43], [1.58, 8.93, 39.77], [3.82, 6.13, 38.14], [0.15, 8.93, 36.49], [3.33, 8.93, 36.48], [2.07, 8.93, 36.49], [1.67, 11.74, 34.78], [3.87, 8.93, 33.08], [0.4, 11.68, 31.5], [3.59, 11.69, 31.47], [2.32, 11.68, 31.49], [1.29, 8.56, 29.5]], "relaxed_positions_A": [[1.28, 2.13, 7.59], [0.17, 2.79, 7.62], [2.39, 2.79, 7.65], [1.28, 0.85, 7.58], [1.28, 4.83, 8.6], [3.83, 0.88, 8.43], [3.83, 5.0, 9.38], [4.94, 6.92, 9.3], [2.72, 6.92, 9.29], [3.83, 6.29, 9.35], [1.28, 2.18, 10.52], [0.16, 1.54, 10.5], [2.39, 1.54, 10.51], [1.28, 3.46, 10.62], [1.28, 7.73, 11.34], [3.83, 3.51, 11.49], [3.83, 7.68, 12.28], [4.94, 5.75, 12.36], [2.72, 5.75, 12.35], [3.83, 6.4, 12.35], [1.28, 2.03, 13.43], [0.16, 2.68, 13.43], [2.4, 2.68, 13.43], [1.28, 0.74, 13.49], [1.28, 4.91, 14.35], [3.83, 0.7, 14.43], [3.83, 4.94, 15.28], [4.95, 6.88, 15.34], [2.71, 6.88, 15.34], [3.83, 6.23, 15.34], [1.28, 2.18, 16.39], [0.16, 1.53, 16.39], [2.4, 1.53, 16.39], [1.28, 3.46, 16.45], [1.28, 7.7, 17.3], [3.83, 3.5, 17.38], [3.83, 7.67, 18.23], [4.95, 5.73, 18.3], [2.71, 5.73, 18.3], [3.83, 6.38, 18.3], [1.28, 2.03, 19.35], [0.16, 2.68, 19.35], [2.4, 2.68, 19.35], [1.28, 0.74, 19.41], [1.28, 4.91, 20.26], [3.83, 0.7, 20.34], [3.83, 4.94, 21.19], [4.95, 6.88, 21.25], [2.71, 6.88, 21.25], [3.83, 6.23, 21.25], [1.28, 2.21, 22.35], [0.17, 1.56, 22.34], [2.4, 1.57, 22.35], [1.28, 3.49, 22.44], [1.28, 7.71, 23.19], [3.84, 3.51, 23.41], [3.83, 7.69, 24.09], [4.94, 5.76, 24.21], [2.71, 5.76, 24.21], [3.83, 6.4, 24.19], [1.31, 2.08, 25.44], [0.19, 2.72, 25.45], [2.42, 2.73, 25.5], [1.31, 0.79, 25.42], [1.26, 5.13, 26.26], [3.89, 0.58, 26.32], [3.83, 5.09, 27.13], [4.94, 7.04, 27.12], [2.72, 7.04, 27.12], [3.83, 6.38, 27.16], [1.28, 10.54, 7.59], [0.17, 11.19, 7.62], [2.39, 11.2, 7.65], [1.28, 9.25, 7.58], [1.28, 13.23, 8.6], [3.83, 9.29, 8.43], [3.83, 13.41, 9.38], [4.94, 15.33, 9.3], [2.72, 15.33, 9.29], [3.83, 14.69, 9.35], [1.28, 10.58, 10.52], [0.16, 9.95, 10.5], [2.39, 9.94, 10.51], [1.28, 11.87, 10.62], [1.28, 16.13, 11.34], [3.83, 11.92, 11.49], [3.83, 16.08, 12.28], [4.94, 14.15, 12.36], [2.72, 14.16, 12.35], [3.83, 14.8, 12.35], [1.28, 10.43, 13.43], [0.16, 11.08, 13.43], [2.4, 11.08, 13.43], [1.28, 9.15, 13.49], [1.28, 13.31, 14.35], [3.83, 9.11, 14.43], [3.83, 13.35, 15.28], [4.95, 15.29, 15.34], [2.71, 15.29, 15.34], [3.83, 14.64, 15.34], [1.28, 10.58, 16.39], [0.16, 9.93, 16.39], [2.4, 9.93, 16.39], [1.28, 11.87, 16.45], [1.28, 16.11, 17.3], [3.83, 11.91, 17.38], [3.83, 16.08, 18.23], [4.95, 14.14, 18.3], [2.71, 14.14, 18.3], [3.83, 14.79, 18.3], [1.28, 10.43, 19.35], [0.16, 11.08, 19.35], [2.4, 11.08, 19.35], [1.28, 9.15, 19.41], [1.28, 13.31, 20.26], [3.83, 9.11, 20.34], [3.83, 13.35, 21.19], [4.95, 15.29, 21.25], [2.71, 15.29, 21.25], [3.83, 14.64, 21.25], [1.28, 10.59, 22.32], [0.17, 9.95, 22.32], [2.4, 9.95, 22.32], [1.28, 11.88, 22.38], [1.29, 16.16, 23.24], [3.84, 11.94, 23.31], [3.85, 16.11, 24.15], [4.96, 14.17, 24.15], [2.73, 14.17, 24.13], [3.85, 14.82, 24.17], [1.29, 10.45, 25.29], [0.17, 11.09, 25.29], [2.4, 11.09, 25.3], [1.29, 9.16, 25.34], [1.3, 13.38, 26.14], [3.85, 9.07, 26.11], [3.84, 13.32, 26.95], [4.98, 15.25, 27.07], [2.76, 15.27, 26.99], [3.86, 14.6, 27.03], [3.68, 3.32, 52.57], [0.5, 6.11, 50.98], [3.68, 6.12, 50.94], [2.42, 6.11, 50.97], [1.63, 3.31, 49.27], [3.9, 0.5, 47.69], [0.23, 3.31, 46.04], [3.41, 3.31, 46.04], [2.15, 3.31, 46.04], [1.66, 6.11, 44.39], [3.9, 3.31, 42.75], [0.23, 6.11, 41.1], [3.41, 6.11, 41.1], [2.15, 6.11, 41.1], [1.66, 3.31, 39.44], [3.9, 0.5, 37.81], [0.23, 3.31, 36.16], [3.41, 3.31, 36.15], [2.15, 3.31, 36.16], [1.7, 6.11, 34.56], [4.03, 3.3, 32.97], [0.19, 6.04, 31.33], [3.37, 6.07, 31.32], [2.11, 6.05, 31.36], [2.36, 3.47, 29.61], [3.68, 14.53, 52.57], [0.5, 0.51, 50.98], [3.68, 0.51, 50.94], [2.42, 0.51, 50.97], [1.63, 14.52, 49.27], [3.9, 11.71, 47.69], [0.23, 14.52, 46.04], [3.41, 14.52, 46.04], [2.15, 14.52, 46.04], [1.66, 0.5, 44.39], [3.9, 14.52, 42.75], [0.23, 0.51, 41.1], [3.41, 0.5, 41.1], [2.15, 0.5, 41.1], [1.66, 14.52, 39.44], [3.9, 11.71, 37.81], [0.23, 14.52, 36.16], [3.41, 14.52, 36.15], [2.15, 14.52, 36.16], [1.68, 0.51, 34.45], [3.95, 14.5, 32.84], [0.1, 0.64, 31.07], [3.29, 0.61, 31.06], [2.03, 0.64, 31.09], [1.59, 14.58, 29.73], [3.68, 8.93, 52.57], [0.5, 11.72, 50.98], [3.68, 11.72, 50.94], [2.42, 11.72, 50.97], [1.63, 8.91, 49.27], [3.9, 6.11, 47.69], [0.23, 8.91, 46.04], [3.41, 8.91, 46.04], [2.15, 8.91, 46.04], [1.66, 11.71, 44.39], [3.9, 8.91, 42.75], [0.23, 11.71, 41.1], [3.41, 11.71, 41.1], [2.15, 11.71, 41.1], [1.66, 8.91, 39.44], [3.9, 6.11, 37.81], [0.23, 8.91, 36.16], [3.41, 8.91, 36.15], [2.15, 8.91, 36.16], [1.67, 11.7, 34.48], [3.89, 8.91, 32.89], [0.2, 11.64, 31.17], [3.39, 11.65, 31.15], [2.13, 11.63, 31.17], [1.58, 8.63, 29.62]], "largest_force_eV_per_A": 0.078}, "run_times": ["structure search with the learned potential PET-MAD and D3 (215 atoms): 888 s on 16 vCPUs (AMD EPYC).", "r²SCAN+rVV10 potentials and edges of a bulk crystal in our DFT code, 2 runs (5 to 20 atoms): 6 to 7 s each on 16 vCPUs (AMD EPYC).", "HSE06 band edges of a bulk crystal in our DFT code, 2 runs (5 to 20 atoms): 8 to 9 s each on 16 vCPUs (AMD EPYC).", "r²SCAN+rVV10 relaxation of a slab in our DFT code, 3 runs (75 to 215 atoms): 118 to 2,564 s each on 16 vCPUs (AMD EPYC, Intel Xeon).", "r²SCAN+rVV10 single point of a slab in our DFT code, 3 runs (75 to 215 atoms): 51 to 310 s each on 16 vCPUs (AMD EPYC)."]}